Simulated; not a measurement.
{"property": "nucleation of a metal on a surface: a small cluster, flat against heaped", "metal": "Sb", "atoms": 2, "substrate": "W(110), with half a layer of O in threefold hollows (2×1)", "series": ["Sb clusters on W(110), with half a layer of O in threefold hollows (2×1), by the number of atoms", "Clusters of 2 atoms on W(110), with half a layer of O in threefold hollows (2×1), by the metal", "Clusters of 2 Sb atoms, by the substrate"], "slab": "The slab was cut from the bulk crystal, with 4 atomic layers. The lowest 2 are held at the bulk's places. Its cell has 72 atoms.", "method": "Plane-wave PAW DFT, with a dipole correction, a 3×3 k-mesh and 0.15 eV of Gaussian smearing, from which the energies are extrapolated to none. r²SCAN+rVV10 (cutoff 570 eV) chose the structures. RPBE (510 eV) and PBEsol (510 eV) relaxed those again wherever they give a value, with no wider search. All are on r²SCAN+rVV10's lattice. In the DFT code each final energy had a search for lower electronic states with collinear spins, which doesn't try every magnetic order. There is no spin–orbit, zero-point or thermal term, and no vibrations were calculated. The free atom is in each method's lowest state, which needn't be the real atom's.", "search": "The learned potentials PET-MAD-S v1.6.0 and PET-OMat-S v1.0.0 (with D3) and a third one relaxed 350 random, grown and altered starts, and any that split or came within 4.3 Å of its periodic image was dropped. r²SCAN+rVV10 at 450 eV on a 2×2 k-mesh shifted off Γ began to relax 6 of their low structures, and went on with 5, of which 2 had the full settings. A potential also chose some of the relaxations' steps, but every structure here ends on DFT's own forces (at most 0.06 eV/Å, or 0.08 in the other relaxed methods).", "definitions": "A cluster is heaped if an atom sits on top of others, or stands over 1.2 Å above one and clearly further from the slab, so an upright one counts. Any other is called flat, and can be tilted, puckered or even three-dimensional. Either may be a saddle. One under which a bond of the slab has parted counts apart, as reacted. Reactions, alloying and defects weren't searched for. But for their difference, the energies are of the lower of flat and heaped, and a positive binding is a gain.", "known_errors": "This method missed our own marks against measurements. In r²SCAN+rVV10, dimers' binding on metals had a median error of 47% (0.09 eV; always guessing the measured median gives 34%), too strong in 6 of 14, with the right sign in 10 of 11 changes over 0.1 eV. Lone atoms' binding, nearly all on metals, had a median error of 26% (0.53 eV; always guessing the measured median gives 15%), too strong in 21 of 26, with the right sign in 48 of 62 changes over 0.1 eV. Whether the flat cluster of six is the lower gave the observed wetting in 50 of 59 pairs, and wrongly said 'wets' in 9 and 'does not wet' in 0, while guessing that metals alone are wetted gets 50. No nitride, silica or passivated face was among these. A search of twice the effort from another seed, on 25 random pairs of this sort, ended over 0.1 eV lower for 8 of 129 structures and as much higher for 1 (by at most 1.2 eV, or 11% of that one's binding against free atoms). It found 6 forms that the first hadn't, and missed 3. With a denser mesh (and a metal one layer thicker) or a wider sheet, the binding per atom of 12 clusters of four against free atoms moved by at most 0.09 eV (2%). Heaped less flat moved by at most 0.11 eV (10% of its mean size), but for one case whose new search missed the lowest heap, by 2.0 eV.", "energies_eV": {"binding per atom, against lone adatoms": {"r²SCAN+rVV10": -0.06, "RPBE": -0.04, "PBEsol": -0.04}, "binding of the last atom, against a lone adatom": {"r²SCAN+rVV10": -0.11, "RPBE": -0.08, "PBEsol": -0.08}, "binding per atom, against free atoms": {"r²SCAN+rVV10": 3.38, "RPBE": 2.62, "PBEsol": 3.66}}, "agreement_on_the_sign": {"binding per atom, against lone adatoms": "too close to tell, as a value is within 0.04 eV of zero"}, "forms_not_found": {"heaped": "Of the heaped structures that r²SCAN+rVV10 followed, 3 became flat."}, "structures_in_r²SCAN+rVV10": {"surface_cell_ang": [[10.95, 0.0], [-3.65, 10.32]], "flat": {"shape": "a line", "raised_atoms": 0, "distances_between_neighbours_ang": [2.91], "each_atom's_nearest_in_the_slab_ang": ["W 2.80, W 2.81, W 2.90, O 3.05", "W 2.75, W 2.84, W 2.97, O 3.10"], "heights_over_the_clean_slab's_highest_atom_but_H_ang": [1.17, 1.23], "largest_move_of_a_slab_atom_but_H_ang": 0.21, "bader_charge_e": -0.05, "atoms'_Hirshfeld_moments_muB": [0.0, 0.0], "moment_of_the_cell_muB": 0.0, "work_function_eV": 5.02, "binding_within_the_cluster_lifted_off_and_frozen_eV": 2.12, "binding_of_that_frozen_cluster_to_the_slab_eV": 4.63, "distance_to_its_periodic_image_ang": 8.0, "atoms_from_its_middle_ang": ["Sb -0.53 1.36 -0.03", "Sb 0.53 -1.36 0.03"], "nearest_slab_atoms_ang": ["W 1.80 -2.09 -2.29", "W -1.82 0.36 -2.30", "W 0.89 0.47 -2.29", "W -0.88 -2.22 -2.28", "W -0.03 3.04 -2.33", "O -3.34 1.33 -1.21", "O 3.39 -1.27 -1.18", "O -2.41 -1.33 -1.17", "O 2.50 1.34 -1.17"]}}, "lone_adatom": {"binding_against_the_free_atom_eV": {"r²SCAN+rVV10": 3.43, "RPBE": 2.66, "PBEsol": 3.7}, "in_r²SCAN+rVV10": {"each_atom's_nearest_in_the_slab_ang": ["W 2.73, W 2.79, W 2.84, O 2.97"], "heights_over_the_clean_slab's_highest_atom_but_H_ang": [1.05], "largest_move_of_a_slab_atom_but_H_ang": 0.19, "bader_charge_e": -0.06, "atoms'_Hirshfeld_moments_muB": [0.0], "moment_of_the_cell_muB": 0.0, "work_function_eV": 5.09}}, "free_atom's_unpaired_electrons": {"r²SCAN+rVV10": 3.0, "RPBE": 3.0, "PBEsol": 3.0}, "clean_slab_in_r²SCAN+rVV10": {"work_function_eV": 5.13}, "run_times": ["relaxations with a learned potential, and not DFT, 4 runs (73 to 74 atoms): 1 to 11 s each on one shared H100.", "search for a cluster's structures on the learned potential PET-MAD-S v1.6.0, 2 runs (73 to 74 atoms): 99 to 425 s each on 8 vCPUs (AMD EPYC, Intel Xeon).", "search for a cluster's structures on the learned potential PET-OMat-S v1.0.0, 2 runs (73 to 74 atoms): 100 to 292 s each on 8 vCPUs (AMD EPYC).", "r²SCAN+rVV10 points of a first look at a cluster, in the DFT code, 2 runs (73 to 74 atoms): 11 s each on one H100.", "r²SCAN+rVV10 points of a first look at a cluster (first steps chosen on PET-MAD-S v1.6.0, corrected to them), in the DFT code, 3 runs (74 atoms): 18 to 22 s each on one H100.", "r²SCAN+rVV10 points of a first look at a cluster (first steps chosen on PET-OMat-S v1.0.0, corrected to them), in the DFT code, 3 runs (73 to 74 atoms): 16 to 22 s each on one H100.", "r²SCAN+rVV10 points that relax a cluster (first steps chosen on PET-MAD-S v1.6.0, corrected to them), in the DFT code, 2 runs (74 atoms): 25 to 36 s each on one H100.", "r²SCAN+rVV10 points that relax a cluster (first steps chosen on PET-OMat-S v1.0.0, corrected to them), in the DFT code, 2 runs (74 atoms): 23 to 34 s each on one H100.", "r²SCAN+rVV10 points that relax a cluster, with the search for lower states (first steps chosen on PET-MAD-S v1.6.0, corrected to them), in the DFT code, 2 runs (74 atoms): 61 to 94 s each on one H100.", "r²SCAN+rVV10 points that relax a cluster, with the search for lower states, in the DFT code, 2 runs (73 to 74 atoms): 44 to 48 s each on one H100.", "RPBE points that relax a cluster, with the search for lower states (first steps chosen on PET-MAD-S v1.6.0, corrected to them), in the DFT code (74 atoms): 35 s on one H100.", "PBEsol points that relax a cluster, with the search for lower states (first steps chosen on PET-MAD-S v1.6.0, corrected to them), in the DFT code (74 atoms): 31 s on one H100.", "r²SCAN+rVV10 single points of a cluster lifted off its slab, with the search for lower states, in the DFT code (2 atoms): 9 s on one H100.", "r²SCAN+rVV10 relaxation of a clean slab (72 atoms): 1,632 s on 16 vCPUs (Intel Xeon).", "test of whether clusters break a slab's bonds, on the learned potential PET-MAD-S v1.6.0 (76 atoms): 74 s on 4 vCPUs (Intel Xeon).", "test of whether clusters break a slab's bonds, on the learned potential PET-OMat-S v1.0.0 (76 atoms): 52 s on 4 vCPUs (Intel Xeon).", "drawing of a cluster's random starts, 14 runs (73 to 78 atoms): 2 to 4 s each on 4 vCPUs (AMD EPYC, Intel Xeon).", "RPBE relaxation of a clean slab, 2 runs (72 atoms): 111 to 597 s each on 16 vCPUs (Intel Xeon).", "RPBE points that relax a cluster, with the search for lower states, in the DFT code (73 atoms): 26 s on one H100.", "PBEsol relaxation of a clean slab, 2 runs (72 atoms): 80 to 734 s each on 16 vCPUs (AMD EPYC, Intel Xeon).", "PBEsol points that relax a cluster, with the search for lower states, in the DFT code (73 atoms): 30 s on one H100.", "r²SCAN+rVV10 single point of a clean slab, with the search for lower states, in the DFT code (72 atoms): 975 s on 16 vCPUs (AMD EPYC).", "r²SCAN+rVV10 states of a free atom in the DFT code (1 atoms): 58 s on 8 vCPUs (AMD EPYC).", "RPBE single point of a clean slab, with the search for lower states, in the DFT code (72 atoms): 310 s on 16 vCPUs (AMD EPYC).", "RPBE states of a free atom in the DFT code (1 atoms): 24 s on 8 vCPUs (Intel Xeon).", "PBEsol single point of a clean slab, with the search for lower states, in the DFT code (72 atoms): 642 s on 16 vCPUs (AMD EPYC).", "PBEsol states of a free atom in the DFT code (1 atoms): 46 s on 8 vCPUs (Intel Xeon)."]}